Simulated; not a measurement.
{"material": "Ibam Ba₂ZnSb₂(110) on R-3m KYS₂(0001)", "family": "junctions of semiconductors and insulators", "design": {"substrate": "KYS2", "film": "Ba2ZnSb2", "fit": 1}, "method": "One abrupt interface between two stoichiometric slabs in vacuum, at 0 K, with the film strained to the substrate. Indices are on the axes of each space group's standard setting. Each crystal was relaxed beforehand in r²SCAN+rVV10 in VASP. The learned potential PET-MAD ranked its faces and endings, and with D3 chose the arrangement, and but for magnetic metals and some other magnets set the film's thinning and inner displacements and each slab's far face, which DFT holds as they are. r²SCAN+rVV10 in our DFT code (PAW, 480 eV, dipole correction) relaxed up to 6 Å on each side of the interface, and the same atoms of each slab alone, for up to three pairs of endings. The values are those of the pair with the highest work of separation less the cost of its two cuts, which is the potential's less what the bare slabs gain in DFT. Band edges are those of the unstrained bulk crystals in HSE06, plus any spin–orbit shift from r²SCAN in VASP, lined up by the atoms' potentials in each slab's middle, and followed to the interface along any field there.", "check_against_measurements": {"summary": "The valence offsets were compared with published measurements on 103 pairs, whatever face was measured, and the conduction offsets on 40, many of them derived from measured gaps. They were 0.91 and 0.93 eV off (root mean square). Half of the valence offsets were within 0.38 eV, but 19 missed by over 1 eV, and the worst by 3.9 eV. Sorted afterwards, those with a face that is said to be made neutral by a partly filled plane, or with a warning of a field, did no better than predicting no change, and those with a gap of over 6 eV were about 1.2 eV off. The work and the dipole are unchecked. About a fifth of the library was added after this comparison: most of its magnets, ordered alloys and semimetals, every crystal of over 24 atoms, and those with Pr, Nd or a noble gas.", "properties": {"valence offset": {"bar": "missed, with a mean error in a change of 0.92 eV, against a bar of 0.35 and 1.76 for predicting no change", "least_change_taken_as_resolved": "0.95 eV"}, "conduction offset": {"bar": "missed, with a mean error in a change of 0.70 eV, against a bar of 0.35 and 1.42 for predicting no change", "least_change_taken_as_resolved": "0.95 eV"}}}, "known_limit": "Our DFT code often warns that a k-mesh, which is shifted off Γ, lacks the crystal's symmetry. For 107 bulk crystals with that warning, the HSE06 gaps were within 0.1 eV of VASP's. Its effect on the slabs is untested.", "warnings": ["Nothing tests how far the two crystals would react in time, or whether this interface could be grown. Other faces, endings or oxygen contents can give very different values."], "caution": "Some of these results are doubtful; see the notes after them.", "substrate": {"formula": "KYS2", "space_group": "R-3m", "lattice_lengths_A": [4.027, 4.027, 21.817], "face": "(0001)", "cells_in_the_ending": 2, "outer_planes_before_relaxing": "K, S₂ at 2.2 Å", "on_the_relaxed_bare_face": "each element's outermost atom lies at a depth of 0.0 Å for K, 1.8 Å for S and 3.3 Å for Y", "hse06_gap_eV": 3.25, "r2scan_rvv10_gap_without_spin_orbit_coupling_eV": 2.68, "spin_orbit_coupling_included": true, "bare_ionisation_energy_eV": 2.45, "bare_electron_affinity_eV": -0.8}, "film": {"formula": "Ba2ZnSb2", "space_group": "Ibam", "lattice_lengths_A": [7.205, 14.174, 6.968], "face": "(110)", "cells_in_the_ending": 1, "outer_planes_before_relaxing": "Ba, Sb at 0.8 Å, Ba at 1.8 Å, Sb at 2.2 Å", "on_the_relaxed_bare_face": "each element's outermost atom lies at a depth of 0.0 Å for Ba, 0.5 Å for Sb and 2.6 Å for Zn", "note": "The lattice lengths are the unstrained crystal's, and the bare levels the strained film's.", "hse06_gap_eV": 0.62, "r2scan_rvv10_gap_without_spin_orbit_coupling_eV": 0.56, "spin_orbit_coupling_included": true, "bare_ionisation_energy_eV": 2.61, "bare_electron_affinity_eV": 2.0}, "fit": "2 cells of Ba₂ZnSb₂(110) on 8 of KYS₂(0001), with [001] along [1-100], in 112.3 Å² and 176 atoms; the film is strained by +1.3% and +0.1% in the plane and −0.4% along its normal", "values": {"valence_offset_eV": 2.18, "conduction_offset_eV": -0.46, "work_of_separation_J_per_m2": 0.7, "shortest_distance_across_A": 3.18, "interface_dipole_eV": 2.34, "alignment": "straddling (type I), with the lower conduction edge in Ba₂ZnSb₂ and the higher valence edge in Ba₂ZnSb₂"}, "standard_errors": {}, "definitions": {"valence_offset_eV": "The film's valence edge less the substrate's.", "conduction_offset_eV": "The film's conduction edge less the substrate's.", "work_of_separation_J_per_m2": "The energy to part the interface into two relaxed slabs, with the film still strained.", "shortest_distance_across_A": "The shortest distance between an atom of the substrate and one of the film.", "interface_dipole_eV": "How far joining raises the film's levels against the substrate's, from where a common vacuum level puts them."}, "search": ["the learned potential PET-MAD, with D3's dispersion, relaxed 32 placings, and has a work of separation of 0.74 J/m² for this one", "KYS₂(0001) is made neutral by a partly filled outer plane, and ends, before relaxing and in 2 cells of its face, in K, S₂ at 2.2 Å", "Ba₂ZnSb₂ ends, before relaxing and in one cell of its face, in Ba, Sb at 0.8 Å, Ba at 1.8 Å, Sb at 2.2 Å"], "other_endings": [], "bonding": "shortest distance across 3.18 Å (Ba–S, the film's atom first); contacts within 1.17 times their covalent radii and 0.7 Å of both atoms' shortest: Ba–S 4.5 per nm² at 3.18–3.53 Å, Sb–K 5.3 per nm² at 3.39–3.69 Å, Ba–K 1.8 per nm² at 3.47–3.50 Å", "structure": {"cell_A": [[-6.04, -3.487, 0.0], [8.053, -13.948, 0.0], [0.0, 0.0, 60.48]], "symbols": "K S S Y Y S S K K S S Y Y S S K K S S Y Y S S K K S S Y Y S S K K S S Y Y S S K K S S Y Y S S K K S S Y Y S S K K S S Y Y S S K K S S Y Y S S K K S S Y Y S S K K S S Y Y S S K K S S Y Y S S K Ba Sb Ba Sb Zn Zn Sb Ba Sb Ba Ba Sb Ba Sb Zn Zn Sb Ba Sb Ba Ba Sb Ba Sb Zn Zn Sb Ba Sb Ba Ba Sb Ba Sb Zn Zn Sb Ba Sb Ba Ba Sb Ba Sb Zn Zn Sb Ba Sb Ba Ba Sb Ba Sb Zn Zn Sb Ba Sb Ba Ba Sb Ba Sb Zn Zn Sb Ba Sb Ba Ba Sb Ba Sb Zn Zn Sb Ba Sb Ba", "substrate_atoms": 96, "positions_from_the_learned_potential_A": [[1.99, -10.48, 6.78], [0.0, -11.62, 8.65], [2.0, -8.14, 8.62], [4.04, -9.29, 10.09], [-0.02, -9.31, 10.14], [2.03, -10.45, 11.61], [4.01, -6.98, 11.61], [2.01, -8.14, 13.74], [0.0, -11.62, 13.74], [0.0, -9.3, 15.89], [4.03, -9.3, 15.89], [-2.01, -10.46, 17.38], [2.01, -10.46, 17.38], [2.01, -8.14, 18.86], [-0.0, -11.62, 18.86], [4.03, -9.3, 21.01], [0.0, -9.3, 21.01], [2.03, -10.45, 23.22], [4.01, -6.99, 23.18], [-0.01, -11.64, 24.65], [2.01, -8.12, 24.7], [4.06, -9.24, 26.25], [-0.06, -9.31, 26.13], [1.97, -10.47, 28.01], [-0.03, -6.99, 6.78], [-2.01, -8.13, 8.65], [-0.01, -4.65, 8.62], [2.03, -5.81, 10.09], [-2.03, -5.82, 10.14], [0.01, -6.96, 11.61], [2.0, -3.5, 11.61], [0.0, -4.65, 13.74], [-2.01, -8.14, 13.74], [-2.01, -5.81, 15.89], [2.01, -5.81, 15.89], [-4.03, -6.97, 17.38], [0.0, -6.97, 17.38], [-0.0, -4.65, 18.86], [-2.01, -8.14, 18.86], [2.01, -5.81, 21.01], [-2.01, -5.81, 21.01], [0.02, -6.98, 23.18], [2.01, -3.5, 23.13], [-2.02, -8.12, 24.64], [-0.01, -4.64, 24.64], [2.03, -5.78, 26.17], [-2.04, -5.8, 26.08], [-0.12, -5.1, 28.4], [-2.04, -3.5, 6.78], [-4.02, -4.64, 8.65], [6.03, -15.11, 8.62], [0.02, -2.32, 10.09], [4.01, -16.28, 10.14], [-2.0, -3.48, 11.61], [8.04, -13.96, 11.61], [-2.01, -1.16, 13.74], [-4.03, -4.65, 13.74], [-4.03, -2.32, 15.89], [0.0, -2.32, 15.89], [-6.04, -3.49, 17.38], [-2.01, -3.49, 17.38], [-2.01, -1.16, 18.86], [-4.03, -4.65, 18.86], [0.0, -2.32, 21.01], [-4.03, -2.32, 21.01], [-2.01, -3.49, 23.12], [2.01, -17.41, 23.15], [-4.03, -4.67, 24.57], [-2.0, -1.18, 24.61], [-0.04, -2.34, 26.13], [-3.97, -2.34, 26.11], [-4.08, -4.65, 28.07], [4.0, -13.96, 6.78], [2.02, -15.11, 8.65], [4.02, -11.63, 8.62], [6.06, -12.78, 10.09], [1.99, -12.8, 10.14], [4.04, -13.94, 11.61], [6.02, -10.47, 11.61], [4.03, -11.62, 13.74], [2.01, -15.11, 13.74], [2.01, -12.79, 15.89], [6.04, -12.79, 15.89], [0.0, -13.95, 17.38], [4.03, -13.95, 17.38], [4.03, -11.62, 18.86], [2.01, -15.11, 18.86], [6.04, -12.79, 21.01], [2.01, -12.79, 21.01], [4.01, -13.94, 23.18], [6.04, -10.49, 23.21], [2.02, -15.13, 24.71], [4.03, -11.65, 24.69], [6.01, -12.85, 26.18], [2.02, -12.82, 26.17], [0.24, -14.1, 28.34], [0.76, -7.43, 53.7], [-2.26, -9.17, 53.15], [-3.96, -6.25, 52.04], [-0.59, -5.1, 51.71], [-1.15, -7.76, 51.08], [1.99, -5.95, 51.08], [-5.58, -3.42, 50.55], [-2.21, -2.29, 50.2], [-2.96, -7.96, 49.07], [0.03, -6.18, 48.36], [-4.59, -5.15, 47.52], [-1.6, -3.37, 46.77], [-2.31, -9.1, 45.76], [1.05, -7.91, 45.34], [-0.45, -1.87, 44.75], [-3.46, -3.61, 44.74], [-3.95, -6.29, 44.14], [-0.6, -5.1, 43.73], [-2.31, -2.11, 42.71], [-5.36, -3.81, 41.96], [-2.94, -8.02, 41.12], [0.05, -6.23, 40.37], [-1.67, -3.25, 39.36], [-4.35, -5.54, 38.95], [1.2, -4.73, 38.35], [-1.81, -6.48, 38.34], [-2.3, -9.15, 37.74], [1.06, -7.96, 37.33], [-0.66, -4.97, 36.31], [-3.71, -6.68, 35.56], [-2.29, -2.16, 34.73], [-5.35, -3.81, 34.03], [-0.0, -6.15, 32.91], [-2.72, -8.4, 32.53], [2.91, -7.51, 31.87], [-0.3, -9.34, 31.81], [-1.63, -3.28, 31.2], [-4.37, -5.55, 31.4], [1.03, -7.92, 30.0], [-2.04, -10.02, 28.54], [1.76, -16.14, 53.7], [4.78, -14.4, 53.15], [3.09, -11.48, 52.04], [0.42, -13.81, 51.71], [5.9, -12.99, 51.08], [2.99, -14.66, 51.08], [1.46, -8.65, 50.55], [-1.21, -11.01, 50.2], [4.09, -13.19, 49.07], [1.04, -14.9, 48.36], [2.46, -10.38, 47.52], [-0.59, -12.09, 46.77], [4.73, -14.33, 45.76], [2.05, -16.62, 45.34], [0.55, -10.58, 44.75], [3.59, -8.84, 44.74], [3.1, -11.52, 44.14], [0.41, -13.81, 43.73], [-1.31, -10.82, 42.71], [1.69, -9.04, 41.96], [4.11, -13.25, 41.12], [1.06, -14.95, 40.37], [-0.66, -11.96, 39.36], [2.7, -10.77, 38.95], [2.21, -13.45, 38.35], [5.24, -11.71, 38.34], [4.75, -14.38, 37.74], [2.06, -16.68, 37.33], [0.35, -13.69, 36.31], [3.34, -11.91, 35.56], [-1.28, -10.88, 34.73], [1.69, -9.05, 34.04], [1.03, -14.84, 32.9], [4.36, -13.62, 32.49], [3.94, -16.2, 31.82], [6.83, -14.55, 31.88], [-0.62, -12.01, 31.23], [2.69, -10.75, 31.42], [2.05, -16.59, 30.0], [5.3, -14.82, 28.67]], "relaxed_positions_A": [[1.99, -10.48, 6.78], [0.0, -11.62, 8.65], [2.0, -8.14, 8.62], [4.04, -9.29, 10.09], [-0.02, -9.31, 10.14], [2.03, -10.45, 11.61], [4.01, -6.98, 11.61], [2.01, -8.14, 13.74], [0.0, -11.62, 13.74], [0.0, -9.3, 15.89], [4.03, -9.3, 15.89], [-2.01, -10.46, 17.38], [2.01, -10.46, 17.38], [2.01, -8.14, 18.86], [0.0, -11.62, 18.86], [4.03, -9.3, 21.01], [0.0, -9.3, 21.01], [2.03, -10.45, 23.22], [4.01, -7.0, 23.18], [0.0, -11.64, 24.65], [2.01, -8.12, 24.7], [4.07, -9.24, 26.24], [-0.06, -9.32, 26.13], [1.96, -10.48, 27.99], [-0.03, -6.99, 6.78], [-2.01, -8.13, 8.65], [-0.01, -4.65, 8.62], [2.03, -5.81, 10.09], [-2.03, -5.82, 10.14], [0.01, -6.96, 11.61], [2.0, -3.5, 11.61], [0.0, -4.65, 13.74], [-2.01, -8.14, 13.74], [-2.01, -5.81, 15.89], [2.01, -5.81, 15.89], [-4.03, -6.97, 17.38], [0.0, -6.97, 17.38], [0.0, -4.65, 18.86], [-2.01, -8.14, 18.86], [2.01, -5.81, 21.01], [-2.01, -5.81, 21.01], [0.02, -6.99, 23.18], [2.01, -3.5, 23.13], [-2.02, -8.12, 24.64], [-0.01, -4.64, 24.63], [2.03, -5.78, 26.16], [-2.03, -5.81, 26.08], [-0.11, -5.05, 28.39], [-2.04, -3.5, 6.78], [-4.02, -4.64, 8.65], [6.03, -15.11, 8.62], [0.02, -2.32, 10.09], [4.01, -16.28, 10.14], [-2.0, -3.48, 11.61], [8.04, -13.96, 11.61], [-2.01, -1.16, 13.74], [-4.03, -4.65, 13.74], [-4.03, -2.32, 15.89], [0.0, -2.32, 15.89], [-6.04, -3.49, 17.38], [-2.01, -3.49, 17.38], [-2.01, -1.16, 18.86], [-4.03, -4.65, 18.86], [0.0, -2.32, 21.01], [-4.03, -2.32, 21.01], [-2.01, -3.49, 23.12], [2.01, -17.42, 23.15], [-4.03, -4.67, 24.56], [-2.0, -1.18, 24.62], [-0.02, -2.35, 26.13], [-3.97, -2.34, 26.11], [-4.03, -4.66, 28.07], [4.0, -13.96, 6.78], [2.02, -15.11, 8.65], [4.02, -11.63, 8.62], [6.06, -12.78, 10.09], [1.99, -12.8, 10.14], [4.04, -13.94, 11.61], [6.02, -10.47, 11.61], [4.03, -11.62, 13.74], [2.01, -15.11, 13.74], [2.01, -12.79, 15.89], [6.04, -12.79, 15.89], [0.0, -13.95, 17.38], [4.03, -13.95, 17.38], [4.03, -11.62, 18.86], [2.01, -15.11, 18.86], [6.04, -12.79, 21.01], [2.01, -12.79, 21.01], [4.01, -13.95, 23.18], [6.04, -10.49, 23.21], [2.03, -15.14, 24.71], [4.04, -11.65, 24.69], [6.01, -12.85, 26.18], [2.03, -12.82, 26.16], [0.23, -14.09, 28.32], [0.75, -7.4, 53.71], [-2.27, -9.14, 53.16], [-3.96, -6.23, 52.05], [-0.59, -5.07, 51.72], [-1.15, -7.73, 51.09], [1.98, -5.92, 51.08], [-5.59, -3.4, 50.56], [-2.22, -2.27, 50.21], [-2.96, -7.94, 49.07], [0.03, -6.15, 48.37], [-4.59, -5.13, 47.53], [-1.61, -3.34, 46.78], [-2.32, -9.07, 45.77], [1.04, -7.88, 45.35], [-0.46, -1.84, 44.75], [-3.46, -3.59, 44.75], [-3.95, -6.26, 44.15], [-0.6, -5.07, 43.74], [-2.32, -2.08, 42.72], [-5.37, -3.79, 41.97], [-2.94, -7.99, 41.13], [0.05, -6.21, 40.38], [-1.67, -3.22, 39.37], [-4.35, -5.51, 38.95], [1.19, -4.7, 38.36], [-1.81, -6.45, 38.35], [-2.3, -9.13, 37.75], [1.05, -7.94, 37.34], [-0.66, -4.94, 36.32], [-3.71, -6.65, 35.57], [-2.29, -2.14, 34.73], [-5.36, -3.8, 34.06], [0.0, -6.15, 32.89], [-2.74, -8.37, 32.48], [2.92, -7.49, 31.85], [-0.31, -9.34, 31.8], [-1.63, -3.3, 31.25], [-4.4, -5.52, 31.41], [1.03, -7.91, 29.99], [-2.03, -10.04, 28.54], [1.76, -16.12, 53.71], [4.78, -14.37, 53.16], [3.09, -11.46, 52.05], [0.42, -13.79, 51.72], [5.9, -12.96, 51.09], [2.99, -14.64, 51.08], [1.46, -8.63, 50.56], [-1.21, -10.98, 50.21], [4.08, -13.17, 49.07], [1.03, -14.87, 48.37], [2.45, -10.36, 47.53], [-0.6, -12.06, 46.78], [4.73, -14.31, 45.77], [2.05, -16.6, 45.35], [0.55, -10.56, 44.75], [3.58, -8.82, 44.75], [3.09, -11.49, 44.15], [0.41, -13.79, 43.74], [-1.31, -10.8, 42.72], [1.68, -9.02, 41.97], [4.11, -13.22, 41.13], [1.05, -14.93, 40.38], [-0.66, -11.94, 39.37], [2.7, -10.74, 38.95], [2.2, -13.42, 38.36], [5.24, -11.68, 38.35], [4.75, -14.36, 37.75], [2.06, -16.65, 37.34], [0.34, -13.66, 36.32], [3.33, -11.88, 35.57], [-1.29, -10.85, 34.73], [1.69, -9.03, 34.06], [1.03, -14.84, 32.89], [4.34, -13.59, 32.45], [3.94, -16.2, 31.83], [6.8, -14.54, 31.87], [-0.61, -12.03, 31.26], [2.67, -10.72, 31.41], [2.05, -16.6, 29.99], [5.28, -14.82, 28.7]], "largest_force_eV_per_A": 0.027}, "notes_on_the_results": {"warnings": ["The slab of KYS₂ carries a field, by which its levels are put 0.28 eV lower at the interface than in its middle. The values are less sure for that.", "KYS₂'s bare levels, and so the dipole, are those of its partly filled plane, and may be far from a real surface's. So may the line-up, where the crystals hardly bond.", "The joined cell has rearranged, moving an atom of K in KYS₂ by 3.8 Å, and another search could end elsewhere."]}, "run_times": ["structure search with the learned potential PET-MAD and D3 (176 atoms): 210 s on 16 vCPUs (AMD EPYC).", "r²SCAN+rVV10 potentials and edges of a bulk crystal in our DFT code, 2 runs (4 to 10 atoms): 8 to 10 s each on 16 vCPUs (AMD EPYC, Intel Xeon).", "HSE06 band edges of a bulk crystal in our DFT code, 2 runs (4 to 10 atoms): 9 to 20 s each on 16 vCPUs (AMD EPYC).", "r²SCAN+rVV10 relaxation of a slab in our DFT code (176 atoms): 2,985 s on 16 vCPUs (Intel Xeon).", "r²SCAN+rVV10 single point of a slab in our DFT code (176 atoms): 971 s on 60 vCPUs (Intel Xeon).", "r²SCAN+rVV10 relaxation of a slab in our DFT code, 2 runs (80 to 96 atoms): 114 to 160 s each on 16 vCPUs (Intel Xeon).", "r²SCAN+rVV10 single point of a slab in our DFT code, 2 runs (80 to 96 atoms): 74 to 102 s each on 16 vCPUs (Intel Xeon).", "r²SCAN+rVV10 single point of a slab in our DFT code, with no result as it stopped with an error, 2 runs: 841 to 924 s each on 16 vCPUs (Intel Xeon)."]}